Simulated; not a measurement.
{"series": "Adsorption of oxidants on InP(100)-(2×2), ending in P dimers with one H each", "what_changes": "the oxidant", "about": "These values are gathered from the members' own records, and the series may have further members that aren't given here. A pair of members is compared in the methods that have both. The methods disagree on it if two put it in opposite orders, each by more than any stated margin, and it's otherwise too close to tell if one is within that margin. Signs are counted likewise. A percentage is null where the mean size is within the margin. Agreement between methods doesn't show that they're right.", "quantities": [{"quantity": "adsorption energy, in eV", "methods_and_checks": ["Plane-wave PAW DFT, with one adsorbate in a periodic slab's cell. A learned potential proposed the poses, r²SCAN+rVV10 relaxed the best, and the other functionals took its lowest structure, which they relaxed again on metals and left as it was elsewhere, so another form may be lower in them. Each value is for the lowest structure found in which the adsorbate stays whole, counted from the clean slab and the free adsorbate, and is negative for binding. A member that reacted in every start, or in effect in its lowest structure, is missing. Reactions weren't searched for and no barrier was calculated, so a member with no remark on a lower product may be only metastable too. Members can also differ in their cell, as each one's coverage shows, and unlike surfaces in their slab's thickness and in how fully they're ended."], "members": [{"member": "H2O", "note": "0.7 per nm²; no bond to the surface; its class is unchecked against measurements", "r²SCAN+rVV10": -0.43, "rev-vdW-DF2": -0.36, "RPBE-D3": -0.35, "HSE06-D3": -0.39, "ωB97M-V": -0.43}, {"member": "O2", "note": "0.7 per nm²; O bonded to the surface's P at 1.66 Å, with 1 In–P bond of the slab opened, reaching below the outermost atoms; its class is unchecked against measurements", "r²SCAN+rVV10": -1.44, "rev-vdW-DF2": -1.51, "RPBE-D3": -1.07, "HSE06-D3": -1.14, "ωB97M-V": -1.57}, {"member": "O3", "note": "0.7 per nm²; O bonded to the surface's P at 1.64 Å, with 1 In–P bond of the slab opened, reaching below the outermost atoms; the search also met a lower product of a reaction, at -9.88 eV in r²SCAN+rVV10; its class is unchecked against measurements", "r²SCAN+rVV10": -2.9, "rev-vdW-DF2": -2.61, "RPBE-D3": -2.22, "HSE06-D3": -2.65, "ωB97M-V": -3.02}], "agreement": {"margin": 0.05, "all methods": {"on_each_member's_sign": {"agree": 3, "disagree": 0}, "on_each_pair's_order": {"agree": 3, "disagree": 0}}, "rev-vdW-DF2 against r²SCAN+rVV10": {"on_each_member's_sign": {"agree": 3, "disagree": 0}, "on_each_pair's_order": {"agree": 3, "disagree": 0}, "mean_difference": 0.0967, "mean_absolute_difference_as_percent_of_the_mean_size": 9.0, "mean_absolute_difference_in_changes_between_members_as_percent_of_their_mean_size": 14.6}, "RPBE-D3 against r²SCAN+rVV10": {"on_each_member's_sign": {"agree": 3, "disagree": 0}, "on_each_pair's_order": {"agree": 3, "disagree": 0}, "mean_difference": 0.377, "mean_absolute_difference_as_percent_of_the_mean_size": 23.7, "mean_absolute_difference_in_changes_between_members_as_percent_of_their_mean_size": 24.3}, "HSE06-D3 against r²SCAN+rVV10": {"on_each_member's_sign": {"agree": 3, "disagree": 0}, "on_each_pair's_order": {"agree": 3, "disagree": 0}, "mean_difference": 0.197, "mean_absolute_difference_as_percent_of_the_mean_size": 12.4, "mean_absolute_difference_in_changes_between_members_as_percent_of_their_mean_size": 10.5}, "ωB97M-V against r²SCAN+rVV10": {"on_each_member's_sign": {"agree": 3, "disagree": 0}, "on_each_pair's_order": {"agree": 3, "disagree": 0}, "mean_difference": -0.0833, "mean_absolute_difference_as_percent_of_the_mean_size": 5.2, "mean_absolute_difference_in_changes_between_members_as_percent_of_their_mean_size": 5.3}}}]}